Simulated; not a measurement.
{"material": "Fm-3m K₂O(110) on R-3 MgPSe₃(0001)", "family": "junctions of semiconductors and insulators", "design": {"substrate": "MgPSe3", "film": "K2O", "fit": 1}, "method": "One abrupt interface between two stoichiometric slabs in vacuum, at 0 K, with the film strained to the substrate. Indices are on the axes of each space group's standard setting. Each crystal was relaxed beforehand in r²SCAN+rVV10 in VASP. The learned potential PET-MAD ranked its faces and endings, and with D3 chose the arrangement, and but for magnetic metals and some other magnets set the film's thinning and inner displacements and each slab's far face, which DFT holds as they are. r²SCAN+rVV10 in our DFT code (PAW, 480 eV, dipole correction) relaxed up to 6 Å on each side of the interface, and the same atoms of each slab alone, for up to three pairs of endings. The values are those of the pair with the highest work of separation less the cost of its two cuts, which is the potential's less what the bare slabs gain in DFT. Band edges are those of the unstrained bulk crystals in HSE06, plus any spin–orbit shift from r²SCAN in VASP, lined up by the atoms' potentials in each slab's middle, and followed to the interface along any field there.", "check_against_measurements": {"summary": "The valence offsets were compared with published measurements on 103 pairs, whatever face was measured, and the conduction offsets on 40, many of them derived from measured gaps. They were 0.91 and 0.93 eV off (root mean square). Half of the valence offsets were within 0.38 eV, but 19 missed by over 1 eV, and the worst by 3.9 eV. Sorted afterwards, those with a face that is said to be made neutral by a partly filled plane, or with a warning of a field, did no better than predicting no change, and those with a gap of over 6 eV were about 1.2 eV off. The work and the dipole are unchecked. About a fifth of the library was added after this comparison: most of its magnets, ordered alloys and semimetals, every crystal of over 24 atoms, and those with Pr, Nd or a noble gas.", "properties": {"valence offset": {"bar": "missed, with a mean error in a change of 0.92 eV, against a bar of 0.35 and 1.76 for predicting no change", "least_change_taken_as_resolved": "0.95 eV"}, "conduction offset": {"bar": "missed, with a mean error in a change of 0.70 eV, against a bar of 0.35 and 1.42 for predicting no change", "least_change_taken_as_resolved": "0.95 eV"}}}, "known_limit": "Our DFT code often warns that a k-mesh, which is shifted off Γ, lacks the crystal's symmetry. For 107 bulk crystals with that warning, the HSE06 gaps were within 0.1 eV of VASP's. Its effect on the slabs is untested.", "warnings": ["Nothing tests how far the two crystals would react in time, or whether this interface could be grown. Other faces, endings or oxygen contents can give very different values."], "caution": "Some of these results are doubtful; see the notes after them.", "substrate": {"formula": "MgPSe3", "space_group": "R-3", "lattice_lengths_A": [6.392, 6.392, 20.19], "face": "(0001)", "cells_in_the_ending": 1, "outer_planes_before_relaxing": "Se₃, P at 0.6 Å, Mg₂ at 1.7 Å, P at 2.8 Å", "on_the_relaxed_bare_face": "each element's outermost atom lies at a depth of 0.0 Å for Se, 0.6 Å for P and 1.7 Å for Mg", "hse06_gap_eV": 3.0, "r2scan_rvv10_gap_without_spin_orbit_coupling_eV": 2.45, "spin_orbit_coupling_included": true, "bare_ionisation_energy_eV": 6.59, "bare_electron_affinity_eV": 3.59}, "film": {"formula": "K2O", "space_group": "Fm-3m", "lattice_lengths_A": [6.331, 6.331, 6.331], "face": "(110)", "cells_in_the_ending": 1, "outer_planes_before_relaxing": "K₂O, K₂O at 2.2 Å", "on_the_relaxed_bare_face": "each element's outermost atom lies at a depth of 0.0 Å for K and 0.3 Å for O", "note": "The lattice lengths are the unstrained crystal's, and the bare levels the strained film's.", "hse06_gap_eV": 3.22, "r2scan_rvv10_gap_without_spin_orbit_coupling_eV": 2.21, "spin_orbit_coupling_included": false, "bare_ionisation_energy_eV": 3.12, "bare_electron_affinity_eV": -0.09}, "fit": "5 cells of K₂O(110) on 4 of MgPSe₃(0001), with [001] along [1-210], in 141.5 Å² and 255 atoms; the film is strained by +0.9% and −1.1% in the plane and +0.6% along its normal", "values": {"valence_offset_eV": 1.26, "conduction_offset_eV": 1.47, "work_of_separation_J_per_m2": 0.69, "shortest_distance_across_A": 1.53, "interface_dipole_eV": -2.21, "alignment": "staggered (type II), with the lower conduction edge in MgPSe₃ and the higher valence edge in K₂O"}, "standard_errors": {}, "definitions": {"valence_offset_eV": "The film's valence edge less the substrate's.", "conduction_offset_eV": "The film's conduction edge less the substrate's.", "work_of_separation_J_per_m2": "The energy to part the interface into two relaxed slabs, with the film still strained.", "shortest_distance_across_A": "The shortest distance between an atom of the substrate and one of the film.", "interface_dipole_eV": "How far joining raises the film's levels against the substrate's, from where a common vacuum level puts them."}, "search": ["the learned potential PET-MAD, with D3's dispersion, relaxed 32 placings, and has a work of separation of 0.61 J/m² for this one", "MgPSe₃ ends, before relaxing and in one cell of its face, in Se₃, P at 0.6 Å, Mg₂ at 1.7 Å, P at 2.8 Å", "K₂O ends, before relaxing and in one cell of its face, in K₂O, K₂O at 2.2 Å"], "other_endings": [], "bonding": "shortest distance across 1.53 Å (O–P, the film's atom first); contacts within 1.17 times their covalent radii and 0.7 Å of both atoms' shortest: O–P 0.7 per nm² at 1.53 Å, K–Se 15.5 per nm² at 3.22–3.76 Å", "structure": {"cell_A": [[6.392, 0.0, 0.0], [0.0, 22.142, 0.0], [0.0, 0.0, 51.2]], "symbols": "Se Se Se P Mg Mg P Se Se Se Se Se Se P Mg Mg P Se Se Se Se Se Se P Mg Mg P Se Se Se Se Se Se P Mg Mg P Se Se Se Se Se Se P Mg Mg P Se Se Se Se Se Se P Mg Mg P Se Se Se Se Se Se P Mg Mg P Se Se Se Se Se Se P Mg Mg P Se Se Se Se Se Se P Mg Mg P Se Se Se Se Se Se P Mg Mg P Se Se Se Se Se Se P Mg Mg P Se Se Se Se Se Se P Mg Mg P Se Se Se K K O K K O K K O K K O K K O K K O K K O K K O K K O K K O K K O K K O K K O K K O K K O K K O K K O K K O K K O K K O K K O K K O K K O K K O K K O K K O K K O K K O K K O K K O K K O K K O K K O K K O K K O K K O K K O K K O K K O K K O K K O K K O K K O K K O K K O", "substrate_atoms": 120, "positions_from_the_learned_potential_A": [[4.24, 3.67, 6.59], [4.25, 0.02, 6.59], [1.08, 1.84, 6.59], [3.19, 1.84, 7.19], [6.39, 3.69, 8.3], [6.39, 0.0, 8.31], [3.2, 1.85, 9.4], [2.15, 0.02, 10.01], [2.13, 3.67, 10.01], [5.3, 1.86, 10.01], [1.04, 1.84, 13.3], [4.27, 3.72, 13.3], [1.09, 5.51, 13.3], [0.0, 0.0, 13.9], [3.2, 1.85, 14.98], [0.0, 3.69, 15.03], [3.2, 5.54, 16.12], [2.16, 3.7, 16.72], [5.32, 1.82, 16.72], [2.11, 0.02, 16.72], [1.03, 5.53, 20.05], [1.05, 1.87, 20.04], [4.27, 3.67, 20.05], [6.38, 3.7, 20.64], [3.19, 5.53, 21.68], [3.17, 1.83, 21.72], [0.02, 3.69, 22.86], [5.34, 1.85, 23.46], [5.32, 5.51, 23.48], [2.13, 3.71, 23.45], [1.05, 9.21, 6.59], [1.05, 5.55, 6.59], [4.28, 7.37, 6.59], [6.39, 7.38, 7.19], [3.19, 9.23, 8.3], [3.19, 5.54, 8.31], [6.39, 7.38, 9.4], [5.34, 5.55, 10.01], [5.33, 9.2, 10.01], [2.11, 7.39, 10.01], [4.23, 7.37, 13.3], [1.07, 9.26, 13.3], [4.28, 11.05, 13.3], [3.2, 5.54, 13.9], [6.39, 7.38, 14.98], [3.2, 9.23, 15.03], [6.39, 11.07, 16.12], [5.36, 9.23, 16.72], [2.12, 7.35, 16.72], [5.3, 5.56, 16.72], [4.26, 11.05, 20.07], [4.27, 7.42, 20.08], [1.09, 9.22, 20.09], [3.2, 9.23, 20.68], [6.39, 11.08, 21.73], [6.39, 7.39, 21.75], [3.19, 9.23, 22.9], [2.15, 7.36, 23.44], [2.14, 11.1, 23.44], [5.3, 9.24, 23.57], [4.24, 14.75, 6.59], [4.25, 11.09, 6.59], [1.08, 12.91, 6.59], [3.19, 12.92, 7.19], [6.39, 14.76, 8.3], [6.39, 11.07, 8.31], [3.2, 12.92, 9.4], [2.15, 11.09, 10.01], [2.13, 14.74, 10.01], [5.3, 12.93, 10.01], [1.04, 12.91, 13.3], [4.27, 14.79, 13.3], [1.09, 16.58, 13.3], [0.0, 11.07, 13.9], [3.2, 12.92, 14.98], [0.0, 14.76, 15.03], [3.2, 16.61, 16.12], [2.16, 14.77, 16.72], [5.32, 12.89, 16.72], [2.11, 11.09, 16.72], [1.04, 16.6, 20.04], [1.03, 12.94, 20.05], [4.27, 14.77, 20.05], [6.37, 14.77, 20.64], [3.17, 16.64, 21.7], [3.19, 12.93, 21.69], [0.01, 14.77, 22.85], [5.32, 12.95, 23.48], [5.34, 16.61, 23.46], [2.12, 14.77, 23.45], [1.05, 20.28, 6.59], [1.05, 16.62, 6.59], [4.28, 18.44, 6.59], [6.39, 18.45, 7.19], [3.19, 20.3, 8.3], [3.19, 16.61, 8.31], [6.39, 18.45, 9.4], [5.34, 16.62, 10.01], [5.33, 20.27, 10.01], [2.11, 18.46, 10.01], [4.23, 18.44, 13.3], [1.07, 20.33, 13.3], [4.28, 22.12, 13.3], [3.2, 16.61, 13.9], [6.39, 18.45, 14.98], [3.2, 20.3, 15.03], [6.39, 22.14, 16.12], [5.36, 20.3, 16.72], [2.12, 18.42, 16.72], [5.3, 16.63, 16.72], [4.26, 0.0, 20.04], [4.27, 18.47, 20.04], [1.09, 20.29, 20.01], [3.21, 20.3, 20.6], [0.04, 22.14, 21.69], [0.03, 18.47, 21.7], [3.17, 20.3, 22.8], [2.15, 18.49, 23.5], [2.15, 22.12, 23.5], [5.31, 20.31, 23.4], [3.56, 11.47, 44.61], [0.55, 11.47, 44.61], [2.05, 9.25, 44.32], [0.44, 9.25, 42.27], [3.66, 9.25, 42.27], [5.24, 11.46, 42.41], [3.64, 11.47, 40.04], [0.45, 11.47, 40.04], [2.05, 9.25, 40.04], [0.45, 9.25, 37.79], [3.64, 9.25, 37.79], [5.24, 11.47, 37.79], [3.64, 11.47, 35.54], [0.45, 11.47, 35.54], [2.05, 9.25, 35.54], [0.45, 9.25, 33.29], [3.64, 9.25, 33.29], [5.24, 11.47, 33.29], [3.64, 11.47, 31.01], [0.45, 11.46, 31.02], [2.05, 9.25, 31.14], [0.45, 9.26, 28.81], [3.71, 9.25, 28.82], [5.26, 11.46, 28.79], [3.6, 11.48, 26.45], [0.57, 11.45, 26.4], [2.08, 9.25, 26.86], [3.56, 15.89, 44.61], [0.55, 15.89, 44.61], [2.05, 13.67, 44.32], [0.44, 13.68, 42.27], [3.66, 13.68, 42.27], [5.24, 15.89, 42.41], [3.64, 15.9, 40.04], [0.45, 15.9, 40.04], [2.05, 13.68, 40.04], [0.45, 13.68, 37.79], [3.64, 13.68, 37.79], [5.24, 15.9, 37.79], [3.64, 15.9, 35.54], [0.45, 15.9, 35.54], [2.05, 13.68, 35.54], [0.45, 13.68, 33.29], [3.64, 13.68, 33.29], [5.24, 15.9, 33.29], [3.65, 15.89, 31.03], [0.46, 15.89, 31.0], [2.05, 13.68, 31.14], [0.44, 13.65, 28.82], [3.7, 13.69, 28.82], [5.26, 15.89, 28.77], [3.56, 15.89, 26.38], [0.56, 15.87, 26.49], [2.07, 13.65, 26.87], [3.56, 20.32, 44.61], [0.55, 20.32, 44.61], [2.05, 18.1, 44.32], [0.44, 18.11, 42.27], [3.66, 18.11, 42.27], [5.24, 20.32, 42.41], [3.64, 20.32, 40.04], [0.45, 20.32, 40.04], [2.05, 18.11, 40.04], [0.45, 18.11, 37.79], [3.64, 18.11, 37.79], [5.24, 20.32, 37.79], [3.64, 20.32, 35.54], [0.45, 20.32, 35.54], [2.05, 18.11, 35.54], [0.45, 18.11, 33.29], [3.64, 18.11, 33.29], [5.24, 20.32, 33.29], [3.64, 20.33, 31.01], [0.45, 20.32, 31.02], [2.05, 18.11, 31.14], [0.42, 18.13, 28.81], [3.69, 18.07, 28.83], [5.24, 20.32, 28.75], [3.59, 20.31, 26.49], [0.61, 20.33, 26.36], [2.06, 18.07, 26.88], [3.56, 2.61, 44.61], [0.55, 2.61, 44.61], [2.05, 0.39, 44.32], [0.44, 0.4, 42.27], [3.66, 0.4, 42.27], [5.24, 2.61, 42.41], [3.64, 2.61, 40.04], [0.45, 2.61, 40.04], [2.05, 0.4, 40.04], [0.45, 0.4, 37.79], [3.64, 0.4, 37.79], [5.24, 2.61, 37.79], [3.64, 2.61, 35.54], [0.45, 2.61, 35.54], [2.05, 0.4, 35.54], [0.45, 0.4, 33.29], [3.64, 0.4, 33.29], [5.24, 2.61, 33.29], [3.63, 2.61, 31.02], [0.45, 2.61, 31.01], [2.05, 0.39, 31.14], [0.43, 0.38, 28.82], [3.7, 0.41, 28.82], [5.26, 2.61, 28.77], [3.57, 2.62, 26.41], [0.57, 2.62, 26.47], [2.06, 0.42, 26.88], [3.56, 7.04, 44.61], [0.55, 7.04, 44.61], [2.05, 4.82, 44.32], [0.44, 4.82, 42.27], [3.66, 4.82, 42.27], [5.24, 7.04, 42.41], [3.64, 7.04, 40.04], [0.45, 7.04, 40.04], [2.05, 4.83, 40.04], [0.45, 4.83, 37.79], [3.64, 4.83, 37.79], [5.24, 7.04, 37.79], [3.64, 7.04, 35.54], [0.45, 7.04, 35.54], [2.05, 4.83, 35.54], [0.45, 4.83, 33.29], [3.64, 4.83, 33.29], [5.24, 7.04, 33.29], [3.64, 7.05, 31.02], [0.45, 7.05, 31.02], [2.05, 4.82, 31.14], [0.44, 4.85, 28.82], [3.7, 4.82, 28.82], [5.26, 7.04, 28.79], [3.61, 7.04, 26.44], [0.58, 7.06, 26.4], [2.08, 4.86, 26.87]], "relaxed_positions_A": [[4.24, 3.67, 6.59], [4.25, 0.02, 6.59], [1.08, 1.84, 6.59], [3.19, 1.84, 7.19], [6.39, 3.69, 8.3], [6.39, 0.0, 8.31], [3.2, 1.85, 9.4], [2.15, 0.02, 10.01], [2.13, 3.67, 10.01], [5.3, 1.86, 10.01], [1.04, 1.84, 13.3], [4.27, 3.72, 13.3], [1.09, 5.51, 13.3], [0.0, 0.0, 13.9], [3.2, 1.85, 14.98], [0.0, 3.69, 15.03], [3.2, 5.54, 16.12], [2.16, 3.7, 16.72], [5.32, 1.82, 16.72], [2.11, 0.02, 16.72], [0.99, 5.56, 20.07], [1.05, 1.88, 20.03], [4.25, 3.66, 20.05], [6.37, 3.71, 20.62], [3.19, 5.63, 21.66], [3.16, 1.83, 21.74], [0.01, 3.66, 22.85], [5.35, 1.82, 23.44], [5.29, 5.45, 23.48], [2.11, 3.71, 23.43], [1.05, 9.21, 6.59], [1.05, 5.55, 6.59], [4.28, 7.37, 6.59], [6.39, 7.38, 7.19], [3.19, 9.23, 8.3], [3.19, 5.54, 8.31], [6.39, 7.38, 9.4], [5.34, 5.55, 10.01], [5.33, 9.2, 10.01], [2.11, 7.39, 10.01], [4.23, 7.37, 13.3], [1.07, 9.26, 13.3], [4.28, 11.05, 13.3], [3.2, 5.54, 13.9], [6.39, 7.38, 14.98], [3.2, 9.23, 15.03], [6.39, 11.07, 16.12], [5.36, 9.23, 16.72], [2.12, 7.35, 16.72], [5.3, 5.56, 16.72], [4.2, 10.99, 20.15], [4.21, 7.47, 20.15], [1.1, 9.22, 20.19], [3.16, 9.23, 21.15], [6.29, 10.96, 21.76], [6.29, 7.51, 21.78], [2.98, 9.23, 24.25], [2.03, 7.32, 23.53], [2.02, 11.14, 23.53], [5.22, 9.24, 23.9], [4.24, 14.75, 6.59], [4.25, 11.09, 6.59], [1.08, 12.91, 6.59], [3.19, 12.92, 7.19], [6.39, 14.76, 8.3], [6.39, 11.07, 8.31], [3.2, 12.92, 9.4], [2.15, 11.09, 10.01], [2.13, 14.74, 10.01], [5.3, 12.93, 10.01], [1.04, 12.91, 13.3], [4.27, 14.79, 13.3], [1.09, 16.58, 13.3], [0.0, 11.07, 13.9], [3.2, 12.92, 14.98], [0.0, 14.76, 15.03], [3.2, 16.61, 16.12], [2.16, 14.77, 16.72], [5.32, 12.89, 16.72], [2.11, 11.09, 16.72], [1.03, 16.59, 20.01], [1.01, 12.91, 20.06], [4.25, 14.77, 20.04], [6.37, 14.75, 20.62], [3.16, 16.63, 21.7], [3.19, 12.83, 21.67], [0.01, 14.8, 22.84], [5.3, 13.0, 23.47], [5.34, 16.64, 23.43], [2.11, 14.77, 23.42], [1.05, 20.28, 6.59], [1.05, 16.62, 6.59], [4.28, 18.44, 6.59], [6.39, 18.45, 7.19], [3.19, 20.3, 8.3], [3.19, 16.61, 8.31], [6.39, 18.45, 9.4], [5.34, 16.62, 10.01], [5.33, 20.27, 10.01], [2.11, 18.46, 10.01], [4.23, 18.44, 13.3], [1.07, 20.33, 13.3], [4.28, 22.12, 13.3], [3.2, 16.61, 13.9], [6.39, 18.45, 14.98], [3.2, 20.3, 15.03], [6.39, 22.14, 16.12], [5.36, 20.3, 16.72], [2.12, 18.42, 16.72], [5.3, 16.63, 16.72], [4.25, 0.01, 20.0], [4.27, 18.46, 19.99], [1.1, 20.29, 19.98], [3.22, 20.3, 20.57], [0.04, 22.14, 21.69], [0.04, 18.46, 21.69], [3.15, 20.3, 22.78], [2.16, 18.49, 23.51], [2.15, 22.1, 23.54], [5.3, 20.3, 23.37], [3.59, 11.46, 44.54], [0.58, 11.46, 44.54], [2.08, 9.24, 44.25], [0.47, 9.25, 42.2], [3.69, 9.25, 42.2], [5.27, 11.46, 42.34], [3.68, 11.46, 39.97], [0.48, 11.46, 39.97], [2.08, 9.25, 39.97], [0.48, 9.25, 37.72], [3.68, 9.25, 37.72], [5.28, 11.46, 37.72], [3.68, 11.46, 35.47], [0.48, 11.46, 35.47], [2.08, 9.25, 35.47], [0.48, 9.25, 33.21], [3.68, 9.25, 33.21], [5.28, 11.46, 33.21], [3.69, 11.42, 30.9], [0.49, 11.45, 30.94], [2.08, 9.25, 30.79], [0.5, 9.25, 28.59], [3.79, 9.25, 28.41], [5.32, 11.4, 28.52], [3.75, 11.98, 26.27], [0.51, 11.88, 26.28], [2.77, 9.23, 25.77], [3.59, 15.89, 44.54], [0.58, 15.89, 44.54], [2.08, 13.67, 44.25], [0.47, 13.68, 42.2], [3.69, 13.68, 42.2], [5.27, 15.89, 42.34], [3.68, 15.89, 39.97], [0.48, 15.89, 39.97], [2.08, 13.68, 39.97], [0.48, 13.68, 37.72], [3.68, 13.68, 37.72], [5.28, 15.89, 37.72], [3.68, 15.89, 35.47], [0.48, 15.89, 35.47], [2.08, 13.68, 35.47], [0.48, 13.68, 33.21], [3.68, 13.68, 33.21], [5.28, 15.89, 33.21], [3.67, 15.92, 31.0], [0.49, 15.92, 30.99], [2.08, 13.63, 31.05], [0.46, 13.73, 28.86], [3.71, 13.74, 28.87], [5.27, 15.89, 28.71], [3.58, 15.97, 26.42], [0.56, 15.95, 26.48], [2.09, 13.76, 26.91], [3.59, 20.32, 44.54], [0.58, 20.32, 44.54], [2.08, 18.1, 44.25], [0.47, 18.11, 42.2], [3.69, 18.11, 42.2], [5.27, 20.32, 42.34], [3.68, 20.32, 39.97], [0.48, 20.32, 39.97], [2.08, 18.11, 39.97], [0.48, 18.11, 37.72], [3.68, 18.11, 37.72], [5.28, 20.32, 37.72], [3.68, 20.32, 35.47], [0.48, 20.32, 35.47], [2.08, 18.11, 35.47], [0.48, 18.11, 33.21], [3.68, 18.11, 33.21], [5.28, 20.32, 33.21], [3.67, 20.32, 30.97], [0.48, 20.32, 30.98], [2.07, 18.11, 31.05], [0.43, 18.14, 28.79], [3.68, 18.11, 28.79], [5.25, 20.32, 28.67], [3.59, 20.32, 26.45], [0.57, 20.32, 26.38], [2.06, 18.11, 26.8], [3.59, 2.61, 44.54], [0.58, 2.61, 44.54], [2.08, 0.39, 44.25], [0.47, 0.39, 42.2], [3.69, 0.39, 42.2], [5.27, 2.61, 42.34], [3.68, 2.61, 39.97], [0.48, 2.61, 39.97], [2.08, 0.39, 39.97], [0.48, 0.39, 37.72], [3.68, 0.39, 37.72], [5.28, 2.61, 37.72], [3.68, 2.61, 35.47], [0.48, 2.61, 35.47], [2.08, 0.39, 35.47], [0.48, 0.39, 33.21], [3.68, 0.39, 33.21], [5.28, 2.61, 33.21], [3.67, 2.58, 31.0], [0.49, 2.58, 30.99], [2.07, 0.4, 31.05], [0.43, 0.37, 28.78], [3.68, 0.39, 28.78], [5.27, 2.6, 28.71], [3.58, 2.53, 26.42], [0.56, 2.56, 26.48], [2.06, 0.4, 26.78], [3.59, 7.03, 44.54], [0.58, 7.03, 44.54], [2.08, 4.81, 44.25], [0.47, 4.82, 42.2], [3.69, 4.82, 42.2], [5.27, 7.03, 42.34], [3.68, 7.04, 39.97], [0.48, 7.04, 39.97], [2.08, 4.82, 39.97], [0.48, 4.82, 37.72], [3.68, 4.82, 37.72], [5.28, 7.04, 37.72], [3.68, 7.04, 35.47], [0.48, 7.04, 35.47], [2.08, 4.82, 35.47], [0.48, 4.82, 33.21], [3.68, 4.82, 33.21], [5.28, 7.04, 33.21], [3.69, 7.08, 30.9], [0.49, 7.05, 30.94], [2.08, 4.87, 31.05], [0.46, 4.78, 28.86], [3.71, 4.76, 28.87], [5.32, 7.1, 28.52], [3.75, 6.51, 26.28], [0.51, 6.62, 26.28], [2.09, 4.74, 26.91]], "largest_force_eV_per_A": 0.04}, "notes_on_the_results": {"warnings": ["The joined cell has rearranged, moving an atom of P in MgPSe₃ by 1.4 Å, and another search could end elsewhere."]}, "run_times": ["structure search with the learned potential PET-MAD and D3 (255 atoms): 660 s on 16 vCPUs (AMD EPYC).", "r²SCAN+rVV10 potentials and edges of a bulk crystal in our DFT code, 2 runs (3 to 10 atoms): 7 to 8 s each on 16 vCPUs (AMD EPYC).", "HSE06 band edges of a bulk crystal in our DFT code, 2 runs (3 to 10 atoms): 5 to 19 s each on 16 vCPUs (AMD EPYC, Intel Xeon).", "r²SCAN+rVV10 relaxation of a slab in our DFT code, 3 runs (255 atoms): 2,594 to 4,253 s each on 60 vCPUs (Intel Xeon).", "r²SCAN+rVV10 single point of a slab in our DFT code (255 atoms): 1,953 s on 60 vCPUs (Intel Xeon).", "r²SCAN+rVV10 relaxation of a slab in our DFT code, 2 runs (120 to 135 atoms): 192 to 378 s each on 16 vCPUs (Intel Xeon).", "r²SCAN+rVV10 single point of a slab in our DFT code, 2 runs (120 to 135 atoms): 117 to 124 s each on 16 vCPUs (Intel Xeon)."]}